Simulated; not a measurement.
{"series": "Thermal ALD on CoSi(100) from Co(tmeda)Cl2", "what_changes": "the co-reactant", "about": "These values are gathered from the members' own records, and the series may have further members that aren't given here. A pair of members is compared in the methods that have both. The methods disagree on it if two put it in opposite orders, each by more than any stated margin, and it's otherwise too close to tell if one is within that margin. Signs are counted likewise. A percentage is null where the mean size is within the margin. Agreement between methods doesn't show that they're right.", "quantities": [{"quantity": "the lowest temperature at which the film grows, limited or not, in K", "methods_and_checks": ["Our own mean-field simulations of thermal ALD on one face of the film, every 25 °C from 50 to 650 °C, with rate constants from plane-wave DFT: rev-vdW-DF2's structures and vibrations, and each functional's single points. Doses are 10 Pa of the precursor for 2 s and 100 Pa of each co-reactant for 10 s. optB88-vdW is close kin to rev-vdW-DF2, and RPBE has no dispersion, which can give a molecule a false barrier to landing. The model has only the film's own surface and buries free carbon only where a quantity says so, so it can miss the decomposition that ends a real window. It assumes that by-products never return, so that an uphill cycle can run, that a dose of Si or B limits itself, and that just one layer of a compound film can react in a cycle, and mixes freely. It also assumes that H and a co-reactant's own species don't crowd the precursor's, though in DFT's layers they do. Many windows rest on that, so a note gives rev-vdW-DF2's value with shared crowding where it differs. Each cycle has its own list of steps, whose choice can change a carbon-bearing precursor's growth hundreds of times, and decide whether there is any. A full layer can jam, since a step's products need their whole size in it, which can give a false lack of growth. Growth counts as the film's where it's near its composition, the precursor doesn't go on depositing with its residues, and no one foreign solid stays favoured, with over one atom a nm² of its foreign elements on the face, through all the doses (in unlimited growth, the precursor's) of the last cycle, or of most of the last ones where they swing. One usually is after some dose, so a real film may be impure. Growth doesn't count as self-limited where a longer dose of the precursor, or of a co-reactant with Al or Zn, was found to raise the deposit steeply, to several layers. All four functionals put every checked deposition from a halide, a carbonyl or RuO4 too far uphill, by about half of its enthalpy's mean size, so a lack of growth, or etching, may be false even where they agree. This model missed our pass mark against published processes (70% of each outcome right, and temperatures within 50 K, better than guessing their median and 75% in order). So did an earlier version, whose cases guided its changes. It ran at its own doses, on flat faces, and is fitted to no case, but wasn't built blind to any. Growth counted, self-limited or not, at any temperature that the paper tried, unless one foreign solid stayed favoured. The figures are rev-vdW-DF2's. Its new cases are too few for a pass. Of 6 processes that grew the metal, it grew it in 3, but all of those are just old cases with one more dose. In 6 that grew an oxide or a nitride, it grew no metal, but nothing else either. For 7 precursors, its temperatures of decomposition were a mean 219 K from the published ones (42% of the absolute temperature; +162 K with its sign), or 120 K (23%; +40 K) if their carbon can become graphite, against 85 K for guessing their median. Many of the published ones are only upper bounds, and one is disputed. On the old cases, which are no test of the changes, it grew the metal in 19 of the 24 that did (RPBE in 4, and rev-vdW-DF2 in 2 if every adsorbate crowds every other), and wrongly in 3 of the 11 that didn't. It was off by 78 K (16%; +58 K) in 18 lowest reported temperatures of growth, against 47 K for guessing, and by 267 K (50%; +255 K) in 8 of decomposition, or 126 K (24%; +37 K) with graphite, against 86 K. Temperatures outside 50 to 650 °C count as those ends, and without graphite 9 of the 15 precursors didn't decompose below 650 °C. Most of the processes that grew the metal burn the ligands of Ru, Rh or Ir, and none confirms the model's growth from a chloride, or of a silicide or an aluminide. The model also missed our pass mark on published processes for Co, Cu, Ni, Pt, W and four nitrides, with no silicide or aluminide among them. They were listed beforehand, but the model was then changed after runs on closely related cycles, and a few weren't calculated. In rev-vdW-DF2 it grew the metal in 13 of 15 that did (7 if every adsorbate crowds every other, and 4 in RPBE), though two of those were only a Cu precursor's own decomposition. The count stayed at 13 until more of nitrogen's steps were added, which made it 14, but that came after these results had been seen, so the gain is no test. It grew the metal in just 2 of 12 more that had been set aside as poorer tests. It grew a conducting nitride in 2 of 10 that did, and only from 450 °C. Of 28 that gave an oxide, another nitride or nothing, it wrongly grew the conductor in 11 (4 with that crowding), and nothing in 14. With O₂ or O₃ as the only co-reactant, all 12 processes of Co, Cu, Ni and W really gave oxides, but it gave the metal in 7. It was off by a mean 122 K (23% of the absolute temperature; +89 K with its sign) in 11 lowest reported temperatures of growth, most of all on the nitrides, against 79 K for guessing their median. In 11 temperatures of decomposition, many only bounds and none on Cu or Ni, it was off by 264 K (51%; +264 K), or 135 K (26%; +84 K) with graphite, against 66 K. Those figures count as 650 °C the 2 that didn't grow below that, and the 7 that didn't decompose (1 with graphite)."], "members": [{"member": "Si2Cl6 and then H2", "note": "None up to 923 K in RPBE. With shared crowding, none. At 350 °C rev-vdW-DF2 favours solid C after Co(tmeda)Cl2, by 1.08 eV an atom; and C after Si2Cl6, by 0.94 eV an atom. The model keeps such atoms on top, for another dose to remove, so a real film may be less pure, or that solid. At 250 to 275 °C in r²SCAN+rVV10 the deposit's ratio of Si to Co is over an eighth off 1, so some or all of it is another silicide or the metal, though it counts as CoSi. Any metal from the precursor by itself grows at this compound face's rates, though it would soon cover the face, so such growth may be false. As the precursor lands, a ligand already lets go of much of its hold on the metal, so its binding includes that, and its first barriers aren't those of the whole molecule. Whether a search finds such a form is partly chance, and can make similar precursors' binding differ by over 2 eV. The precursor's carbon has no sink in the model's main runs, so any that stays shuts the face, and limits the growth by assumption. A lack of deposition by the precursor alone, or a window's upper end, is therefore no sign that it's stable. In the other limit, if its carbon can also become graphite with no barrier, which may be too easy, the precursor alone first goes on depositing at 525 °C in rev-vdW-DF2. Only bare C atoms and chains become graphite, so any other fragments can jam the face, and delay that by over 100 K. In rev-vdW-DF2 at 325 to 400 °C a dose converts or removes nearly all of the main solid in the one layer within reach, so with a deeper reach it might go on.", "rev-vdW-DF2": 423.0, "optB88-vdW": 423.0}, {"member": "Si2H6", "note": "None up to 923 K in rev-vdW-DF2, r²SCAN+rVV10, optB88-vdW and RPBE. Any metal from the precursor by itself grows at this compound face's rates, though it would soon cover the face, so such growth may be false. As the precursor lands, a ligand already lets go of much of its hold on the metal, so its binding includes that, and its first barriers aren't those of the whole molecule. Whether a search finds such a form is partly chance, and can make similar precursors' binding differ by over 2 eV. The precursor's carbon has no sink in the model's main runs, so any that stays shuts the face, and limits the growth by assumption. A lack of deposition by the precursor alone, or a window's upper end, is therefore no sign that it's stable. In the other limit, if its carbon can also become graphite with no barrier, which may be too easy, the precursor alone first goes on depositing at 525 °C in rev-vdW-DF2. Only bare C atoms and chains become graphite, so any other fragments can jam the face, and delay that by over 100 K. Whether the film grows up to 400 °C in rev-vdW-DF2 is reversed if a metal atom can join or leave the film with one halogen, as at a kink. In rev-vdW-DF2 at 250 to 400 °C a dose converts or removes nearly all of the main solid in the one layer within reach, so with a deeper reach it might go on."}, {"member": "Si3H8", "note": "None up to 923 K in rev-vdW-DF2, r²SCAN+rVV10, optB88-vdW and RPBE. Any metal from the precursor by itself grows at this compound face's rates, though it would soon cover the face, so such growth may be false. As the precursor lands, a ligand already lets go of much of its hold on the metal, so its binding includes that, and its first barriers aren't those of the whole molecule. Whether a search finds such a form is partly chance, and can make similar precursors' binding differ by over 2 eV. The precursor's carbon has no sink in the model's main runs, so any that stays shuts the face, and limits the growth by assumption. A lack of deposition by the precursor alone, or a window's upper end, is therefore no sign that it's stable. In the other limit, if its carbon can also become graphite with no barrier, which may be too easy, the precursor alone first goes on depositing at 525 °C in rev-vdW-DF2. Only bare C atoms and chains become graphite, so any other fragments can jam the face, and delay that by over 100 K. In rev-vdW-DF2 at 250 to 400 °C a dose converts or removes nearly all of the main solid in the one layer within reach, so with a deeper reach it might go on."}, {"member": "SiCl4 and then H2", "note": "None up to 923 K in RPBE. With shared crowding, none. Any metal from the precursor by itself grows at this compound face's rates, though it would soon cover the face, so such growth may be false. As the precursor lands, a ligand already lets go of much of its hold on the metal, so its binding includes that, and its first barriers aren't those of the whole molecule. Whether a search finds such a form is partly chance, and can make similar precursors' binding differ by over 2 eV. The precursor's carbon has no sink in the model's main runs, so any that stays shuts the face, and limits the growth by assumption. A lack of deposition by the precursor alone, or a window's upper end, is therefore no sign that it's stable. In the other limit, if its carbon can also become graphite with no barrier, which may be too easy, the precursor alone first goes on depositing at 525 °C in rev-vdW-DF2. Only bare C atoms and chains become graphite, so any other fragments can jam the face, and delay that by over 100 K. ", "rev-vdW-DF2": 423.0, "optB88-vdW": 423.0}, {"member": "SiH2Cl2", "note": "None up to 923 K in rev-vdW-DF2, r²SCAN+rVV10, optB88-vdW and RPBE. Any metal from the precursor by itself grows at this compound face's rates, though it would soon cover the face, so such growth may be false. As the precursor lands, a ligand already lets go of much of its hold on the metal, so its binding includes that, and its first barriers aren't those of the whole molecule. Whether a search finds such a form is partly chance, and can make similar precursors' binding differ by over 2 eV. The precursor's carbon has no sink in the model's main runs, so any that stays shuts the face, and limits the growth by assumption. A lack of deposition by the precursor alone, or a window's upper end, is therefore no sign that it's stable. In the other limit, if its carbon can also become graphite with no barrier, which may be too easy, the precursor alone first goes on depositing at 525 °C in rev-vdW-DF2. Only bare C atoms and chains become graphite, so any other fragments can jam the face, and delay that by over 100 K. In rev-vdW-DF2 at 250 to 400 °C a dose converts or removes nearly all of the main solid in the one layer within reach, so with a deeper reach it might go on."}, {"member": "SiH2I2", "note": "None up to 923 K in rev-vdW-DF2, r²SCAN+rVV10, optB88-vdW and RPBE. Any metal from the precursor by itself grows at this compound face's rates, though it would soon cover the face, so such growth may be false. As the precursor lands, a ligand already lets go of much of its hold on the metal, so its binding includes that, and its first barriers aren't those of the whole molecule. Whether a search finds such a form is partly chance, and can make similar precursors' binding differ by over 2 eV. The precursor's carbon has no sink in the model's main runs, so any that stays shuts the face, and limits the growth by assumption. A lack of deposition by the precursor alone, or a window's upper end, is therefore no sign that it's stable. In the other limit, if its carbon can also become graphite with no barrier, which may be too easy, the precursor alone first goes on depositing at 525 °C in rev-vdW-DF2. Only bare C atoms and chains become graphite, so any other fragments can jam the face, and delay that by over 100 K. Such swings need the model's uniform layer, and may not be real. Whether the film grows up to 400 °C in rev-vdW-DF2 is reversed if a metal atom can join or leave the film with one halogen, as at a kink. In rev-vdW-DF2 at 250 to 400 °C a dose converts or removes nearly all of the main solid in the one layer within reach, so with a deeper reach it might go on."}, {"member": "SiH3CH3", "note": "None up to 923 K in rev-vdW-DF2, r²SCAN+rVV10, optB88-vdW and RPBE. Any metal from the precursor by itself grows at this compound face's rates, though it would soon cover the face, so such growth may be false. As the precursor lands, a ligand already lets go of much of its hold on the metal, so its binding includes that, and its first barriers aren't those of the whole molecule. Whether a search finds such a form is partly chance, and can make similar precursors' binding differ by over 2 eV. The precursor's carbon has no sink in the model's main runs, so any that stays shuts the face, and limits the growth by assumption. A lack of deposition by the precursor alone, or a window's upper end, is therefore no sign that it's stable. In the other limit, if its carbon can also become graphite with no barrier, which may be too easy, the precursor alone first goes on depositing at 525 °C in rev-vdW-DF2. Only bare C atoms and chains become graphite, so any other fragments can jam the face, and delay that by over 100 K. In rev-vdW-DF2 at 275 to 400 °C a dose converts or removes nearly all of the main solid in the one layer within reach, so with a deeper reach it might go on."}, {"member": "SiH3Cl", "note": "None up to 923 K in rev-vdW-DF2, r²SCAN+rVV10, optB88-vdW and RPBE. Any metal from the precursor by itself grows at this compound face's rates, though it would soon cover the face, so such growth may be false. As the precursor lands, a ligand already lets go of much of its hold on the metal, so its binding includes that, and its first barriers aren't those of the whole molecule. Whether a search finds such a form is partly chance, and can make similar precursors' binding differ by over 2 eV. The precursor's carbon has no sink in the model's main runs, so any that stays shuts the face, and limits the growth by assumption. A lack of deposition by the precursor alone, or a window's upper end, is therefore no sign that it's stable. In the other limit, if its carbon can also become graphite with no barrier, which may be too easy, the precursor alone first goes on depositing at 525 °C in rev-vdW-DF2. Only bare C atoms and chains become graphite, so any other fragments can jam the face, and delay that by over 100 K. In rev-vdW-DF2 at 250 to 400 °C a dose converts or removes nearly all of the main solid in the one layer within reach, so with a deeper reach it might go on."}, {"member": "SiH3N(CH3)2", "note": "None up to 923 K in rev-vdW-DF2, r²SCAN+rVV10, optB88-vdW and RPBE. Any metal from the precursor by itself grows at this compound face's rates, though it would soon cover the face, so such growth may be false. As the precursor lands, a ligand already lets go of much of its hold on the metal, so its binding includes that, and its first barriers aren't those of the whole molecule. Whether a search finds such a form is partly chance, and can make similar precursors' binding differ by over 2 eV. The precursor's carbon has no sink in the model's main runs, so any that stays shuts the face, and limits the growth by assumption. A lack of deposition by the precursor alone, or a window's upper end, is therefore no sign that it's stable. In the other limit, if its carbon can also become graphite with no barrier, which may be too easy, the precursor alone first goes on depositing at 525 °C in rev-vdW-DF2. Only bare C atoms and chains become graphite, so any other fragments can jam the face, and delay that by over 100 K. At 150 to 175 °C in rev-vdW-DF2; 150 °C in optB88-vdW the cycles don't settle, but swing, and their mean is given. Such swings need the model's uniform layer, and may not be real. In rev-vdW-DF2 at 250 to 400 °C a dose converts or removes nearly all of the main solid in the one layer within reach, so with a deeper reach it might go on."}, {"member": "SiH4", "note": "None up to 923 K in rev-vdW-DF2, r²SCAN+rVV10, optB88-vdW and RPBE. Any metal from the precursor by itself grows at this compound face's rates, though it would soon cover the face, so such growth may be false. As the precursor lands, a ligand already lets go of much of its hold on the metal, so its binding includes that, and its first barriers aren't those of the whole molecule. Whether a search finds such a form is partly chance, and can make similar precursors' binding differ by over 2 eV. The precursor's carbon has no sink in the model's main runs, so any that stays shuts the face, and limits the growth by assumption. A lack of deposition by the precursor alone, or a window's upper end, is therefore no sign that it's stable. In the other limit, if its carbon can also become graphite with no barrier, which may be too easy, the precursor alone first goes on depositing at 525 °C in rev-vdW-DF2. Only bare C atoms and chains become graphite, so any other fragments can jam the face, and delay that by over 100 K. In rev-vdW-DF2 at 250 to 400 °C a dose converts or removes nearly all of the main solid in the one layer within reach, so with a deeper reach it might go on."}, {"member": "SiH4 and then H2", "note": "None up to 923 K in rev-vdW-DF2, r²SCAN+rVV10 and optB88-vdW. Perhaps lower in RPBE. At 50 °C in RPBE the deposit's ratio of Si to Co is over an eighth off 1, so some or all of it is another silicide or the metal, though it counts as CoSi. Any metal from the precursor by itself grows at this compound face's rates, though it would soon cover the face, so such growth may be false. As the precursor lands, a ligand already lets go of much of its hold on the metal, so its binding includes that, and its first barriers aren't those of the whole molecule. Whether a search finds such a form is partly chance, and can make similar precursors' binding differ by over 2 eV. The precursor's carbon has no sink in the model's main runs, so any that stays shuts the face, and limits the growth by assumption. A lack of deposition by the precursor alone, or a window's upper end, is therefore no sign that it's stable. In the other limit, if its carbon can also become graphite with no barrier, which may be too easy, the precursor alone first goes on depositing at 525 °C in rev-vdW-DF2. Only bare C atoms and chains become graphite, so any other fragments can jam the face, and delay that by over 100 K. In rev-vdW-DF2 at 250 to 400 °C a dose converts or removes nearly all of the main solid in the one layer within reach, so with a deeper reach it might go on.", "RPBE": 323.0}, {"member": "SiHCl3 and then H2", "note": "With shared crowding, 523 K. At 275 °C rev-vdW-DF2 favours solid C after Co(tmeda)Cl2, by 1.08 eV an atom. The model keeps such atoms on top, for another dose to remove, so a real film may be less pure, or that solid. At 225 °C in optB88-vdW the deposit's ratio of Si to Co is over an eighth off 1, so some or all of it is another silicide or the metal, though it counts as CoSi. Any metal from the precursor by itself grows at this compound face's rates, though it would soon cover the face, so such growth may be false. As the precursor lands, a ligand already lets go of much of its hold on the metal, so its binding includes that, and its first barriers aren't those of the whole molecule. Whether a search finds such a form is partly chance, and can make similar precursors' binding differ by over 2 eV. The precursor's carbon has no sink in the model's main runs, so any that stays shuts the face, and limits the growth by assumption. A lack of deposition by the precursor alone, or a window's upper end, is therefore no sign that it's stable. In the other limit, if its carbon can also become graphite with no barrier, which may be too easy, the precursor alone first goes on depositing at 525 °C in rev-vdW-DF2. Only bare C atoms and chains become graphite, so any other fragments can jam the face, and delay that by over 100 K. Growth counts as self-limited at 475 to 650 °C in r²SCAN+rVV10, though it's unlimited at a lower temperature. Only thresholds tell the two apart, so it may still rise in step with the dose. Up to 400 °C the film is etched as CoCl2 in only some functionals (275 to 400 °C in RPBE), so that may be their error. At 275 °C that gas's vapour pressure is about 1e-2 Pa in rev-vdW-DF2, 1e-6 Pa in r²SCAN+rVV10, 1e-3 Pa in optB88-vdW and 1e8 Pa in RPBE. In rev-vdW-DF2 at 250 to 400 °C a dose converts or removes nearly all of the main solid in the one layer within reach, so with a deeper reach it might go on.", "rev-vdW-DF2": 423.0, "optB88-vdW": 423.0, "RPBE": 373.0}]}, {"quantity": "the width of the film's window of self-limited growth up to 400 °C, in K (25 for each temperature in it)", "methods_and_checks": ["Our own mean-field simulations of thermal ALD on one face of the film, every 25 °C from 50 to 650 °C, with rate constants from plane-wave DFT: rev-vdW-DF2's structures and vibrations, and each functional's single points. Doses are 10 Pa of the precursor for 2 s and 100 Pa of each co-reactant for 10 s. optB88-vdW is close kin to rev-vdW-DF2, and RPBE has no dispersion, which can give a molecule a false barrier to landing. The model has only the film's own surface and buries free carbon only where a quantity says so, so it can miss the decomposition that ends a real window. It assumes that by-products never return, so that an uphill cycle can run, that a dose of Si or B limits itself, and that just one layer of a compound film can react in a cycle, and mixes freely. It also assumes that H and a co-reactant's own species don't crowd the precursor's, though in DFT's layers they do. Many windows rest on that, so a note gives rev-vdW-DF2's value with shared crowding where it differs. Each cycle has its own list of steps, whose choice can change a carbon-bearing precursor's growth hundreds of times, and decide whether there is any. A full layer can jam, since a step's products need their whole size in it, which can give a false lack of growth. Growth counts as the film's where it's near its composition, the precursor doesn't go on depositing with its residues, and no one foreign solid stays favoured, with over one atom a nm² of its foreign elements on the face, through all the doses (in unlimited growth, the precursor's) of the last cycle, or of most of the last ones where they swing. One usually is after some dose, so a real film may be impure. Growth doesn't count as self-limited where a longer dose of the precursor, or of a co-reactant with Al or Zn, was found to raise the deposit steeply, to several layers. All four functionals put every checked deposition from a halide, a carbonyl or RuO4 too far uphill, by about half of its enthalpy's mean size, so a lack of growth, or etching, may be false even where they agree. This model missed our pass mark against published processes (70% of each outcome right, and temperatures within 50 K, better than guessing their median and 75% in order). So did an earlier version, whose cases guided its changes. It ran at its own doses, on flat faces, and is fitted to no case, but wasn't built blind to any. Growth counted, self-limited or not, at any temperature that the paper tried, unless one foreign solid stayed favoured. The figures are rev-vdW-DF2's. Its new cases are too few for a pass. Of 6 processes that grew the metal, it grew it in 3, but all of those are just old cases with one more dose. In 6 that grew an oxide or a nitride, it grew no metal, but nothing else either. For 7 precursors, its temperatures of decomposition were a mean 219 K from the published ones (42% of the absolute temperature; +162 K with its sign), or 120 K (23%; +40 K) if their carbon can become graphite, against 85 K for guessing their median. Many of the published ones are only upper bounds, and one is disputed. On the old cases, which are no test of the changes, it grew the metal in 19 of the 24 that did (RPBE in 4, and rev-vdW-DF2 in 2 if every adsorbate crowds every other), and wrongly in 3 of the 11 that didn't. It was off by 78 K (16%; +58 K) in 18 lowest reported temperatures of growth, against 47 K for guessing, and by 267 K (50%; +255 K) in 8 of decomposition, or 126 K (24%; +37 K) with graphite, against 86 K. Temperatures outside 50 to 650 °C count as those ends, and without graphite 9 of the 15 precursors didn't decompose below 650 °C. Most of the processes that grew the metal burn the ligands of Ru, Rh or Ir, and none confirms the model's growth from a chloride, or of a silicide or an aluminide. The model also missed our pass mark on published processes for Co, Cu, Ni, Pt, W and four nitrides, with no silicide or aluminide among them. They were listed beforehand, but the model was then changed after runs on closely related cycles, and a few weren't calculated. In rev-vdW-DF2 it grew the metal in 13 of 15 that did (7 if every adsorbate crowds every other, and 4 in RPBE), though two of those were only a Cu precursor's own decomposition. The count stayed at 13 until more of nitrogen's steps were added, which made it 14, but that came after these results had been seen, so the gain is no test. It grew the metal in just 2 of 12 more that had been set aside as poorer tests. It grew a conducting nitride in 2 of 10 that did, and only from 450 °C. Of 28 that gave an oxide, another nitride or nothing, it wrongly grew the conductor in 11 (4 with that crowding), and nothing in 14. With O₂ or O₃ as the only co-reactant, all 12 processes of Co, Cu, Ni and W really gave oxides, but it gave the metal in 7. It was off by a mean 122 K (23% of the absolute temperature; +89 K with its sign) in 11 lowest reported temperatures of growth, most of all on the nitrides, against 79 K for guessing their median. In 11 temperatures of decomposition, many only bounds and none on Cu or Ni, it was off by 264 K (51%; +264 K), or 135 K (26%; +84 K) with graphite, against 66 K. Those figures count as 650 °C the 2 that didn't grow below that, and the 7 that didn't decompose (1 with graphite)."], "members": [{"member": "Si2Cl6 and then H2", "note": "With shared crowding, 0 K. At 350 °C rev-vdW-DF2 favours solid C after Co(tmeda)Cl2, by 1.08 eV an atom; and C after Si2Cl6, by 0.94 eV an atom. The model keeps such atoms on top, for another dose to remove, so a real film may be less pure, or that solid. At 250 to 275 °C in r²SCAN+rVV10 the deposit's ratio of Si to Co is over an eighth off 1, so some or all of it is another silicide or the metal, though it counts as CoSi. Any metal from the precursor by itself grows at this compound face's rates, though it would soon cover the face, so such growth may be false. As the precursor lands, a ligand already lets go of much of its hold on the metal, so its binding includes that, and its first barriers aren't those of the whole molecule. Whether a search finds such a form is partly chance, and can make similar precursors' binding differ by over 2 eV. The precursor's carbon has no sink in the model's main runs, so any that stays shuts the face, and limits the growth by assumption. A lack of deposition by the precursor alone, or a window's upper end, is therefore no sign that it's stable. In the other limit, if its carbon can also become graphite with no barrier, which may be too easy, the precursor alone first goes on depositing at 525 °C in rev-vdW-DF2. Only bare C atoms and chains become graphite, so any other fragments can jam the face, and delay that by over 100 K. In rev-vdW-DF2 at 325 to 400 °C a dose converts or removes nearly all of the main solid in the one layer within reach, so with a deeper reach it might go on.", "RPBE": 0.0}, {"member": "Si2H6", "note": "Any metal from the precursor by itself grows at this compound face's rates, though it would soon cover the face, so such growth may be false. As the precursor lands, a ligand already lets go of much of its hold on the metal, so its binding includes that, and its first barriers aren't those of the whole molecule. Whether a search finds such a form is partly chance, and can make similar precursors' binding differ by over 2 eV. The precursor's carbon has no sink in the model's main runs, so any that stays shuts the face, and limits the growth by assumption. A lack of deposition by the precursor alone, or a window's upper end, is therefore no sign that it's stable. In the other limit, if its carbon can also become graphite with no barrier, which may be too easy, the precursor alone first goes on depositing at 525 °C in rev-vdW-DF2. Only bare C atoms and chains become graphite, so any other fragments can jam the face, and delay that by over 100 K. Whether the film grows up to 400 °C in rev-vdW-DF2 is reversed if a metal atom can join or leave the film with one halogen, as at a kink. In rev-vdW-DF2 at 250 to 400 °C a dose converts or removes nearly all of the main solid in the one layer within reach, so with a deeper reach it might go on.", "rev-vdW-DF2": 0.0, "r²SCAN+rVV10": 0.0, "optB88-vdW": 0.0, "RPBE": 0.0}, {"member": "Si3H8", "note": "Any metal from the precursor by itself grows at this compound face's rates, though it would soon cover the face, so such growth may be false. As the precursor lands, a ligand already lets go of much of its hold on the metal, so its binding includes that, and its first barriers aren't those of the whole molecule. Whether a search finds such a form is partly chance, and can make similar precursors' binding differ by over 2 eV. The precursor's carbon has no sink in the model's main runs, so any that stays shuts the face, and limits the growth by assumption. A lack of deposition by the precursor alone, or a window's upper end, is therefore no sign that it's stable. In the other limit, if its carbon can also become graphite with no barrier, which may be too easy, the precursor alone first goes on depositing at 525 °C in rev-vdW-DF2. Only bare C atoms and chains become graphite, so any other fragments can jam the face, and delay that by over 100 K. In rev-vdW-DF2 at 250 to 400 °C a dose converts or removes nearly all of the main solid in the one layer within reach, so with a deeper reach it might go on.", "rev-vdW-DF2": 0.0, "r²SCAN+rVV10": 0.0, "optB88-vdW": 0.0, "RPBE": 0.0}, {"member": "SiCl4 and then H2", "note": "With shared crowding, 0 K. Any metal from the precursor by itself grows at this compound face's rates, though it would soon cover the face, so such growth may be false. As the precursor lands, a ligand already lets go of much of its hold on the metal, so its binding includes that, and its first barriers aren't those of the whole molecule. Whether a search finds such a form is partly chance, and can make similar precursors' binding differ by over 2 eV. The precursor's carbon has no sink in the model's main runs, so any that stays shuts the face, and limits the growth by assumption. A lack of deposition by the precursor alone, or a window's upper end, is therefore no sign that it's stable. In the other limit, if its carbon can also become graphite with no barrier, which may be too easy, the precursor alone first goes on depositing at 525 °C in rev-vdW-DF2. Only bare C atoms and chains become graphite, so any other fragments can jam the face, and delay that by over 100 K. ", "RPBE": 0.0}, {"member": "SiH2Cl2", "note": "Any metal from the precursor by itself grows at this compound face's rates, though it would soon cover the face, so such growth may be false. As the precursor lands, a ligand already lets go of much of its hold on the metal, so its binding includes that, and its first barriers aren't those of the whole molecule. Whether a search finds such a form is partly chance, and can make similar precursors' binding differ by over 2 eV. The precursor's carbon has no sink in the model's main runs, so any that stays shuts the face, and limits the growth by assumption. A lack of deposition by the precursor alone, or a window's upper end, is therefore no sign that it's stable. In the other limit, if its carbon can also become graphite with no barrier, which may be too easy, the precursor alone first goes on depositing at 525 °C in rev-vdW-DF2. Only bare C atoms and chains become graphite, so any other fragments can jam the face, and delay that by over 100 K. In rev-vdW-DF2 at 250 to 400 °C a dose converts or removes nearly all of the main solid in the one layer within reach, so with a deeper reach it might go on.", "rev-vdW-DF2": 0.0, "r²SCAN+rVV10": 0.0, "optB88-vdW": 0.0, "RPBE": 0.0}, {"member": "SiH2I2", "note": "Any metal from the precursor by itself grows at this compound face's rates, though it would soon cover the face, so such growth may be false. As the precursor lands, a ligand already lets go of much of its hold on the metal, so its binding includes that, and its first barriers aren't those of the whole molecule. Whether a search finds such a form is partly chance, and can make similar precursors' binding differ by over 2 eV. The precursor's carbon has no sink in the model's main runs, so any that stays shuts the face, and limits the growth by assumption. A lack of deposition by the precursor alone, or a window's upper end, is therefore no sign that it's stable. In the other limit, if its carbon can also become graphite with no barrier, which may be too easy, the precursor alone first goes on depositing at 525 °C in rev-vdW-DF2. Only bare C atoms and chains become graphite, so any other fragments can jam the face, and delay that by over 100 K. Such swings need the model's uniform layer, and may not be real. Whether the film grows up to 400 °C in rev-vdW-DF2 is reversed if a metal atom can join or leave the film with one halogen, as at a kink. In rev-vdW-DF2 at 250 to 400 °C a dose converts or removes nearly all of the main solid in the one layer within reach, so with a deeper reach it might go on.", "rev-vdW-DF2": 0.0, "r²SCAN+rVV10": 0.0, "optB88-vdW": 0.0, "RPBE": 0.0}, {"member": "SiH3CH3", "note": "Any metal from the precursor by itself grows at this compound face's rates, though it would soon cover the face, so such growth may be false. As the precursor lands, a ligand already lets go of much of its hold on the metal, so its binding includes that, and its first barriers aren't those of the whole molecule. Whether a search finds such a form is partly chance, and can make similar precursors' binding differ by over 2 eV. The precursor's carbon has no sink in the model's main runs, so any that stays shuts the face, and limits the growth by assumption. A lack of deposition by the precursor alone, or a window's upper end, is therefore no sign that it's stable. In the other limit, if its carbon can also become graphite with no barrier, which may be too easy, the precursor alone first goes on depositing at 525 °C in rev-vdW-DF2. Only bare C atoms and chains become graphite, so any other fragments can jam the face, and delay that by over 100 K. In rev-vdW-DF2 at 275 to 400 °C a dose converts or removes nearly all of the main solid in the one layer within reach, so with a deeper reach it might go on.", "rev-vdW-DF2": 0.0, "r²SCAN+rVV10": 0.0, "optB88-vdW": 0.0, "RPBE": 0.0}, {"member": "SiH3Cl", "note": "Any metal from the precursor by itself grows at this compound face's rates, though it would soon cover the face, so such growth may be false. As the precursor lands, a ligand already lets go of much of its hold on the metal, so its binding includes that, and its first barriers aren't those of the whole molecule. Whether a search finds such a form is partly chance, and can make similar precursors' binding differ by over 2 eV. The precursor's carbon has no sink in the model's main runs, so any that stays shuts the face, and limits the growth by assumption. A lack of deposition by the precursor alone, or a window's upper end, is therefore no sign that it's stable. In the other limit, if its carbon can also become graphite with no barrier, which may be too easy, the precursor alone first goes on depositing at 525 °C in rev-vdW-DF2. Only bare C atoms and chains become graphite, so any other fragments can jam the face, and delay that by over 100 K. In rev-vdW-DF2 at 250 to 400 °C a dose converts or removes nearly all of the main solid in the one layer within reach, so with a deeper reach it might go on.", "rev-vdW-DF2": 0.0, "r²SCAN+rVV10": 0.0, "optB88-vdW": 0.0, "RPBE": 0.0}, {"member": "SiH3N(CH3)2", "note": "Any metal from the precursor by itself grows at this compound face's rates, though it would soon cover the face, so such growth may be false. As the precursor lands, a ligand already lets go of much of its hold on the metal, so its binding includes that, and its first barriers aren't those of the whole molecule. Whether a search finds such a form is partly chance, and can make similar precursors' binding differ by over 2 eV. The precursor's carbon has no sink in the model's main runs, so any that stays shuts the face, and limits the growth by assumption. A lack of deposition by the precursor alone, or a window's upper end, is therefore no sign that it's stable. In the other limit, if its carbon can also become graphite with no barrier, which may be too easy, the precursor alone first goes on depositing at 525 °C in rev-vdW-DF2. Only bare C atoms and chains become graphite, so any other fragments can jam the face, and delay that by over 100 K. At 150 to 175 °C in rev-vdW-DF2; 150 °C in optB88-vdW the cycles don't settle, but swing, and their mean is given. Such swings need the model's uniform layer, and may not be real. In rev-vdW-DF2 at 250 to 400 °C a dose converts or removes nearly all of the main solid in the one layer within reach, so with a deeper reach it might go on.", "rev-vdW-DF2": 0.0, "r²SCAN+rVV10": 0.0, "optB88-vdW": 0.0, "RPBE": 0.0}, {"member": "SiH4", "note": "Any metal from the precursor by itself grows at this compound face's rates, though it would soon cover the face, so such growth may be false. As the precursor lands, a ligand already lets go of much of its hold on the metal, so its binding includes that, and its first barriers aren't those of the whole molecule. Whether a search finds such a form is partly chance, and can make similar precursors' binding differ by over 2 eV. The precursor's carbon has no sink in the model's main runs, so any that stays shuts the face, and limits the growth by assumption. A lack of deposition by the precursor alone, or a window's upper end, is therefore no sign that it's stable. In the other limit, if its carbon can also become graphite with no barrier, which may be too easy, the precursor alone first goes on depositing at 525 °C in rev-vdW-DF2. Only bare C atoms and chains become graphite, so any other fragments can jam the face, and delay that by over 100 K. In rev-vdW-DF2 at 250 to 400 °C a dose converts or removes nearly all of the main solid in the one layer within reach, so with a deeper reach it might go on.", "rev-vdW-DF2": 0.0, "r²SCAN+rVV10": 0.0, "optB88-vdW": 0.0, "RPBE": 0.0}, {"member": "SiH4 and then H2", "note": "At 50 °C in RPBE the deposit's ratio of Si to Co is over an eighth off 1, so some or all of it is another silicide or the metal, though it counts as CoSi. Any metal from the precursor by itself grows at this compound face's rates, though it would soon cover the face, so such growth may be false. As the precursor lands, a ligand already lets go of much of its hold on the metal, so its binding includes that, and its first barriers aren't those of the whole molecule. Whether a search finds such a form is partly chance, and can make similar precursors' binding differ by over 2 eV. The precursor's carbon has no sink in the model's main runs, so any that stays shuts the face, and limits the growth by assumption. A lack of deposition by the precursor alone, or a window's upper end, is therefore no sign that it's stable. In the other limit, if its carbon can also become graphite with no barrier, which may be too easy, the precursor alone first goes on depositing at 525 °C in rev-vdW-DF2. Only bare C atoms and chains become graphite, so any other fragments can jam the face, and delay that by over 100 K. In rev-vdW-DF2 at 250 to 400 °C a dose converts or removes nearly all of the main solid in the one layer within reach, so with a deeper reach it might go on.", "rev-vdW-DF2": 0.0, "r²SCAN+rVV10": 0.0, "optB88-vdW": 0.0}, {"member": "SiHCl3 and then H2", "note": "With shared crowding, 25 K. At 275 °C rev-vdW-DF2 favours solid C after Co(tmeda)Cl2, by 1.08 eV an atom. The model keeps such atoms on top, for another dose to remove, so a real film may be less pure, or that solid. At 225 °C in optB88-vdW the deposit's ratio of Si to Co is over an eighth off 1, so some or all of it is another silicide or the metal, though it counts as CoSi. Any metal from the precursor by itself grows at this compound face's rates, though it would soon cover the face, so such growth may be false. As the precursor lands, a ligand already lets go of much of its hold on the metal, so its binding includes that, and its first barriers aren't those of the whole molecule. Whether a search finds such a form is partly chance, and can make similar precursors' binding differ by over 2 eV. The precursor's carbon has no sink in the model's main runs, so any that stays shuts the face, and limits the growth by assumption. A lack of deposition by the precursor alone, or a window's upper end, is therefore no sign that it's stable. In the other limit, if its carbon can also become graphite with no barrier, which may be too easy, the precursor alone first goes on depositing at 525 °C in rev-vdW-DF2. Only bare C atoms and chains become graphite, so any other fragments can jam the face, and delay that by over 100 K. Growth counts as self-limited at 475 to 650 °C in r²SCAN+rVV10, though it's unlimited at a lower temperature. Only thresholds tell the two apart, so it may still rise in step with the dose. Up to 400 °C the film is etched as CoCl2 in only some functionals (275 to 400 °C in RPBE), so that may be their error. At 275 °C that gas's vapour pressure is about 1e-2 Pa in rev-vdW-DF2, 1e-6 Pa in r²SCAN+rVV10, 1e-3 Pa in optB88-vdW and 1e8 Pa in RPBE. In rev-vdW-DF2 at 250 to 400 °C a dose converts or removes nearly all of the main solid in the one layer within reach, so with a deeper reach it might go on.", "rev-vdW-DF2": 275.0}]}]}